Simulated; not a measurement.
{"formula": "Y8RuAl3", "space_group": "P6_3mc", "property": "orbital make-up of the electronic states", "method": {"name": "r²SCAN, with Löwdin's projections of the states", "program": "our DFT code", "known_error": "In our tests on 61 crystals, our DFT code and VASP agreed within 0.05 eV on a centre and 1 point on a share nine times in ten, but another choice of orbitals often changes a share by 10 to 60% of itself, and typically moves a centre by 0.1 eV, or by 0.3 for an early metal's d and 0.7 for a metal's p."}, "notes": ["Our DFT code projects the states on free atoms' orbitals, made orthogonal by Löwdin's method, and our own script averages over energy, so counts and shares are approximate.", "A shell's centre is the mean energy of the middle 80% of its filled states, over all its element's atoms, and its marks are the means around their 10% and 90% points. Its count includes its share of the bonds, so a formally empty shell has one too.", "Energies are from the Fermi level, and states are counted down to −12 eV, or −17 for Y 4d and Al 3p. A shell may have gaps between its marks, so its centre is a mean and needn't be a level. Weight in a distant band can pull a mark far out, and the centre too.", "Densities of states are of both spins, and are converged to about 5%, except beside narrow peaks and in dips. Those at the Fermi level are averaged over about 0.1 eV, so beside a steep edge they take in its tail.", "The rest of the states lies in shells that aren't named, such as most elements' outer s, or in no orbital, as between the atoms. Most metals' empty p shells aren't projected on, so their neighbours' counts and shares take in part of that weight.", "The d shell of Y is wide enough to take in part of the neighbours' states, so its weight in the filled states and at the Fermi level can be too high."], "structure": {"cell": {"a": 10.263, "c": 6.949}, "sites": [["Y", "2a", 0, 0, 0], ["Y", "2b", "1/3", "2/3", 0.1101], ["Y", "6c", 0.1741, 0.8259, 0.7772], ["Y", "6c", 0.4672, 0.5328, 0.4817], ["Ru", "2b", "1/3", "2/3", 0.7099], ["Al", "6c", 0.1625, 0.8375, 0.2404]], "relaxed_in": "r²SCAN", "starting_structure": "a guess, made by putting other elements into another crystal's structure, and relaxing or resizing it with learned potentials"}, "values": {"filled_shells": {"Y 4d": {"electrons_per_atom": 2.0, "centre_eV": -1.41, "lower_mark_eV": -3.5, "upper_mark_eV": -0.2}, "Ru 4d": {"electrons_per_atom": 7.4, "centre_eV": -1.89, "lower_mark_eV": -2.4, "upper_mark_eV": -1.2}, "Al 3p": {"electrons_per_atom": 2.5, "centre_eV": -1.54, "lower_mark_eV": -3.0, "upper_mark_eV": -0.6}}, "states_at_the_fermi_level_per_eV_per_atom": 0.8, "mean_states_per_eV_per_atom_in_ranges_from_the_fermi_level": {"−1.5 to 0 eV": 0.88, "−0.3 to 0 eV": 1.08, "0 to 0.3 eV": 0.29, "0 to 1.5 eV": 0.85}, "shares_at_the_fermi_level_percent": {"Y 4d": 71, "Al 3p": 11, "Ru 4d": 4, "the rest": 14}, "states_at_the_fermi_level_per_eV_per_atom_of_its_element": {"Y 4d": 0.85, "Ru 4d": 0.37, "Al 3p": 0.34}}, "ground_state": {"method": "r²SCAN", "program": "our DFT code", "energy_above_hull_meV_per_atom": 2, "magnetic_order": "none"}, "notes_on_the_results": {"notes": ["Within 1.5 eV of the Fermi level the density of states, per eV and atom and averaged over about 0.1 eV, is highest (1.36) at +1.35 eV. Within 1.5 eV of the Fermi level it is lowest (0.14) at +0.20 eV."]}, "run_times": {"this_property": ["Our DFT code, r²SCAN single point with density of states (24 atoms, 80 k-points, 640-point k-mesh for the density of states): 3.2 min on 16 vCPUs (Intel Xeon)."]}}